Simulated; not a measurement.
{"material": "Pnma SrHfO₃(001) on R-3 Ba₂BiSbO₆(10-14)", "family": "junctions of semiconductors and insulators", "design": {"substrate": "Ba2BiSbO6", "film": "SrHfO3", "fit": 1}, "method": "One abrupt interface between two stoichiometric slabs in vacuum, at 0 K, with the film strained to the substrate. Indices are on the axes of each space group's standard setting. Each crystal was relaxed beforehand in r²SCAN+rVV10 in VASP. The learned potential PET-MAD ranked its faces and endings, and with D3 chose the arrangement, and but for magnetic metals and some other magnets set the film's thinning and inner displacements and each slab's far face, which DFT holds as they are. r²SCAN+rVV10 in our DFT code (PAW, 480 eV, dipole correction) relaxed up to 6 Å on each side of the interface, and the same atoms of each slab alone, for up to three pairs of endings. The values are those of the pair with the highest work of separation less the cost of its two cuts, which is the potential's less what the bare slabs gain in DFT. Band edges are those of the unstrained bulk crystals in HSE06, plus any spin–orbit shift from r²SCAN in VASP, lined up by the atoms' potentials in each slab's middle, and followed to the interface along any field there.", "check_against_measurements": {"summary": "The valence offsets were compared with published measurements on 103 pairs, whatever face was measured, and the conduction offsets on 40, many of them derived from measured gaps. They were 0.91 and 0.93 eV off (root mean square). Half of the valence offsets were within 0.38 eV, but 19 missed by over 1 eV, and the worst by 3.9 eV. Sorted afterwards, those with a face that is said to be made neutral by a partly filled plane, or with a warning of a field, did no better than predicting no change, and those with a gap of over 6 eV were about 1.2 eV off. The work and the dipole are unchecked. About a fifth of the library was added after this comparison: most of its magnets, ordered alloys and semimetals, every crystal of over 24 atoms, and those with Pr, Nd or a noble gas.", "properties": {"valence offset": {"bar": "missed, with a mean error in a change of 0.92 eV, against a bar of 0.35 and 1.76 for predicting no change", "least_change_taken_as_resolved": "0.95 eV"}, "conduction offset": {"bar": "missed, with a mean error in a change of 0.70 eV, against a bar of 0.35 and 1.42 for predicting no change", "least_change_taken_as_resolved": "0.95 eV"}}}, "warnings": ["Nothing tests how far the two crystals would react in time, or whether this interface could be grown. Other faces, endings or oxygen contents can give very different values."], "caution": "Some of these results are doubtful; see the notes after them.", "substrate": {"formula": "Ba2BiSbO6", "space_group": "R-3", "lattice_lengths_A": [6.066, 6.066, 14.669], "face": "(10-14)", "cells_in_the_ending": 1, "outer_planes_before_relaxing": "O₂, Ba₂BiSbO₂ at 1.5 Å, O₃ at 2.9 Å (the cut goes through a plane of O₄, and leaves it partly filled, with O₂)", "on_the_relaxed_bare_face": "each element's outermost atom lies at a depth of 0.0 Å for O, 0.9 Å for Bi, 1.0 Å for Ba and 1.2 Å for Sb", "hse06_gap_eV": 2.7, "r2scan_rvv10_gap_without_spin_orbit_coupling_eV": 2.34, "spin_orbit_coupling_included": true, "bare_ionisation_energy_eV": 5.66, "bare_electron_affinity_eV": 2.95}, "film": {"formula": "SrHfO3", "space_group": "Pnma", "lattice_lengths_A": [5.779, 8.146, 5.761], "face": "(001)", "cells_in_the_ending": 1, "outer_planes_before_relaxing": "O₂, O at 0.9 Å, Sr₂Hf₂ at 1.3 Å, O at 1.7 Å", "on_the_relaxed_bare_face": "each element's outermost atom lies at a depth of 0.0 Å for O, 0.8 Å for Sr and 1.1 Å for Hf", "note": "The lattice lengths are the unstrained crystal's, and the bare levels the strained film's.", "hse06_gap_eV": 5.74, "r2scan_rvv10_gap_without_spin_orbit_coupling_eV": 4.77, "spin_orbit_coupling_included": true, "bare_ionisation_energy_eV": 7.2, "bare_electron_affinity_eV": 1.46}, "fit": "1 cell of SrHfO₃(001) on 1 of Ba₂BiSbO₆(10-14), with [100] along [1-210], in 51.8 Å² and 130 atoms; the film is strained by +5.0% and +4.9% in the plane and −3.6% along its normal", "values": {"valence_offset_eV": -1.63, "conduction_offset_eV": 1.41, "work_of_separation_J_per_m2": 2.39, "shortest_distance_across_A": 2.04, "interface_dipole_eV": -0.09, "alignment": "straddling (type I), with the lower conduction edge in Ba₂BiSbO₆ and the higher valence edge in Ba₂BiSbO₆"}, "standard_errors": {"work_of_separation_J_per_m2": 0.1, "valence_offset_eV": 0.06, "conduction_offset_eV": 0.06, "interface_dipole_eV": 0.08, "shortest_distance_across_A": 0.01}, "definitions": {"valence_offset_eV": "The film's valence edge less the substrate's.", "conduction_offset_eV": "The film's conduction edge less the substrate's.", "work_of_separation_J_per_m2": "The energy to part the interface into two relaxed slabs, with the film still strained.", "shortest_distance_across_A": "The shortest distance between an atom of the substrate and one of the film.", "interface_dipole_eV": "How far joining raises the film's levels against the substrate's, from where a common vacuum level puts them.", "standard_errors": "Rough allowances for tied endings, a field in a slab, charge in r²SCAN's bands or a semimetal's gap on the k-mesh. They aren't statistical, and leave out the method's own error."}, "search": ["the learned potential PET-MAD, with D3's dispersion, relaxed 96 placings of 4 pairs of endings, and has a work of separation of 2.43 J/m² for this one", "Ba₂BiSbO₆ ends, before relaxing and in one cell of its face, in O₂, Ba₂BiSbO₂ at 1.5 Å, O₃ at 2.9 Å (the cut goes through a plane of O₄, and leaves it partly filled, with O₂)", "SrHfO₃ ends, before relaxing and in one cell of its face, in O₂, O at 0.9 Å, Sr₂Hf₂ at 1.3 Å, O at 1.7 Å"], "other_endings": ["in the same DFT with Ba₂BiSbO₆ ending in O₂, Ba₂BiSbO₂ at 1.7 Å (the cut goes through a plane of O₃, and leaves it partly filled, with O₂), which ranks 0.01 J/m² behind: valence offset −1.60 eV, conduction offset +1.44 eV, dipole −0.15 eV and work of separation 2.45 J/m², with a bare ionisation energy of 5.75 eV for Ba₂BiSbO₆ and Hf–O nearest across (its joined cell's furthest atom, of O, moved 2.72 Å; less sure, for a field in a slab and a rearranged joined cell)", "in the same DFT with Ba₂BiSbO₆ ending in O₂, Ba₂BiSbO₂ at 1.7 Å (the cut goes through a plane of O₃, and leaves it partly filled, with O₂) and SrHfO₃ ending in O, O at 0.4 Å, O at 1.2 Å, Sr₂Hf₂ at 1.6 Å (the cut goes through a plane of O₂, and leaves it partly filled, with O), which ranks 0.01 J/m² behind: valence offset −1.74 eV, conduction offset +1.30 eV, dipole −0.25 eV and work of separation 2.58 J/m², with a bare ionisation energy of 5.75 eV for Ba₂BiSbO₆, a bare ionisation energy of 7.24 eV for SrHfO₃ and O–Sb nearest across (its joined cell's furthest atom, of O, moved 0.60 Å)", "another pair of endings ties with the first, in this ranking or in the potential's alone, so its values could have come first"], "bonding": "shortest distance across 2.04 Å (O–Sb, the film's atom first); contacts within 1.17 times their covalent radii and 0.7 Å of both atoms' shortest: O–Sb 1.9 per nm² at 2.04 Å, Hf–O 3.9 per nm² at 2.05–2.15 Å, O–Bi 1.9 per nm² at 2.23 Å, Sr–O 5.8 per nm² at 2.55–2.99 Å, O–Ba 1.9 per nm² at 2.72 Å", "structure": {"cell_A": [[6.066, 0.0, 0.0], [0.0, 8.542, 0.0], [0.0, 0.0, 50.4]], "symbols": "O O O Ba Bi Sb Ba O O O O O O Ba Bi Sb Ba O O O O O O Ba Bi Sb Ba O O O O O O Ba Bi Sb Ba O O O O O O Ba Bi Sb Ba O O O O O O Ba Bi Sb Ba O O O O O O Sr Hf Hf Sr O O O O O O Sr Hf Hf Sr O O O O O O Sr Hf Hf Sr O O O O O O Sr Hf Hf Sr O O O O O O Sr Hf Hf Sr O O O O O O Sr Hf Hf Sr O O O O O O Sr Hf Hf Sr O O O", "substrate_atoms": 60, "positions_from_the_learned_potential_A": [[0.74, 4.13, 6.91], [4.37, 8.42, 6.94], [2.7, 1.83, 8.16], [5.76, 1.99, 7.91], [2.58, 4.12, 7.78], [2.93, 8.39, 8.16], [5.7, 6.21, 7.94], [2.85, 6.4, 8.19], [1.05, 8.34, 8.74], [4.8, 3.99, 9.46], [3.95, 8.44, 9.82], [1.66, 4.2, 9.76], [5.86, 6.11, 10.95], [3.03, 6.15, 11.01], [6.02, 8.41, 10.98], [6.06, 4.12, 10.94], [3.0, 2.09, 11.0], [0.23, 2.13, 11.02], [4.53, 3.92, 12.23], [1.78, 8.23, 12.43], [1.25, 4.33, 12.52], [4.57, 0.09, 12.72], [2.75, 1.87, 13.96], [6.07, 2.03, 13.97], [3.03, 4.16, 13.98], [3.03, 8.43, 13.98], [6.07, 6.29, 13.99], [3.32, 6.46, 14.0], [1.5, 8.23, 15.24], [4.82, 3.99, 15.44], [4.28, 0.1, 15.52], [1.54, 4.4, 15.73], [5.78, 6.18, 16.96], [3.03, 6.34, 16.98], [6.07, 8.47, 16.98], [6.07, 4.2, 16.98], [3.03, 2.06, 16.99], [0.29, 2.22, 17.01], [4.53, 4.0, 18.24], [1.78, 8.3, 18.45], [1.25, 4.41, 18.53], [4.57, 0.17, 18.73], [2.74, 1.98, 19.87], [6.04, 2.13, 19.99], [3.0, 4.22, 19.99], [3.02, 8.54, 19.98], [0.01, 6.42, 20.0], [3.29, 6.55, 20.06], [1.45, 8.43, 21.19], [4.63, 3.99, 21.74], [4.24, 0.24, 21.53], [1.37, 4.18, 21.65], [5.93, 6.26, 22.86], [3.09, 6.4, 22.9], [0.0, 0.01, 23.06], [6.07, 4.29, 23.11], [2.95, 2.16, 22.98], [0.12, 2.35, 23.5], [4.65, 4.47, 24.6], [1.81, 8.26, 24.32], [1.22, 0.1, 43.48], [1.22, 4.19, 43.49], [2.99, 6.42, 42.57], [6.01, 2.15, 42.67], [2.83, 4.28, 42.45], [2.83, 0.0, 42.45], [0.2, 6.42, 42.71], [3.2, 2.14, 42.34], [4.91, 8.37, 41.55], [4.91, 4.46, 41.55], [1.86, 8.38, 40.77], [1.85, 4.45, 40.77], [0.1, 2.14, 40.12], [3.28, 6.41, 39.87], [6.0, 4.26, 39.83], [6.0, 0.03, 39.83], [2.73, 2.14, 39.68], [5.91, 6.42, 39.53], [4.32, 0.3, 38.62], [4.32, 3.98, 38.62], [1.29, 0.3, 38.21], [1.29, 3.98, 38.21], [2.9, 6.41, 37.35], [5.8, 2.14, 37.11], [3.0, 4.28, 37.03], [3.0, 0.01, 37.03], [0.2, 6.41, 36.95], [3.1, 2.14, 36.7], [4.72, 8.25, 35.84], [4.72, 4.57, 35.84], [1.68, 8.25, 35.44], [1.68, 4.57, 35.44], [0.07, 2.14, 34.58], [3.24, 6.41, 34.33], [6.04, 4.28, 34.25], [6.03, 0.01, 34.25], [2.77, 2.14, 34.18], [5.93, 6.41, 33.93], [4.32, 0.3, 33.07], [4.32, 3.98, 33.07], [1.29, 0.3, 32.66], [1.29, 3.98, 32.66], [2.9, 6.41, 31.8], [5.8, 2.14, 31.55], [3.0, 4.28, 31.48], [3.0, 0.01, 31.48], [0.2, 6.41, 31.4], [3.1, 2.14, 31.15], [4.72, 8.25, 30.29], [4.72, 4.57, 30.29], [1.69, 8.27, 29.89], [1.69, 4.57, 29.89], [0.07, 2.15, 29.02], [3.26, 6.43, 28.78], [6.04, 4.3, 28.7], [6.03, 0.01, 28.7], [2.75, 2.15, 28.6], [5.93, 6.41, 28.38], [4.27, 0.27, 27.59], [4.34, 4.04, 27.48], [1.23, 0.27, 27.08], [1.3, 3.99, 27.12], [2.9, 6.39, 26.28], [5.79, 2.16, 25.99], [2.98, 4.3, 25.93], [3.01, 0.0, 25.95], [0.19, 6.44, 25.82], [3.09, 2.15, 25.72], [4.72, 8.32, 24.84], [1.56, 4.6, 24.39]], "relaxed_positions_A": [[0.74, 4.13, 6.91], [4.37, 8.42, 6.94], [2.7, 1.83, 8.16], [5.76, 1.99, 7.91], [2.58, 4.12, 7.78], [2.93, 8.39, 8.16], [5.7, 6.21, 7.94], [2.85, 6.4, 8.19], [1.05, 8.34, 8.74], [4.8, 3.99, 9.46], [3.95, 8.44, 9.82], [1.66, 4.2, 9.76], [5.86, 6.11, 10.95], [3.03, 6.15, 11.01], [6.02, 8.41, 10.98], [6.06, 4.12, 10.94], [3.0, 2.09, 11.0], [0.23, 2.13, 11.02], [4.53, 3.92, 12.23], [1.78, 8.23, 12.43], [1.25, 4.33, 12.52], [4.57, 0.09, 12.72], [2.75, 1.87, 13.96], [6.07, 2.03, 13.97], [3.03, 4.16, 13.98], [3.03, 8.43, 13.98], [6.07, 6.29, 13.99], [3.32, 6.46, 14.0], [1.5, 8.23, 15.24], [4.82, 3.99, 15.44], [4.28, 0.1, 15.52], [1.54, 4.4, 15.73], [5.78, 6.18, 16.96], [3.03, 6.34, 16.98], [6.07, 8.47, 16.98], [6.07, 4.2, 16.98], [3.03, 2.06, 16.99], [0.29, 2.22, 17.01], [4.53, 4.0, 18.24], [1.78, 8.3, 18.45], [1.25, 4.41, 18.53], [4.57, 0.17, 18.73], [2.75, 1.99, 19.86], [6.04, 2.12, 20.0], [3.0, 4.21, 19.99], [3.02, 8.54, 19.98], [0.0, 6.41, 20.01], [3.28, 6.55, 20.06], [1.46, 8.44, 21.19], [4.64, 4.0, 21.73], [4.23, 0.24, 21.52], [1.38, 4.17, 21.65], [5.94, 6.26, 22.87], [3.09, 6.4, 22.91], [0.0, 0.0, 23.06], [6.07, 4.29, 23.1], [2.96, 2.15, 22.99], [0.12, 2.36, 23.49], [4.65, 4.47, 24.58], [1.82, 8.27, 24.31], [1.22, 0.1, 43.48], [1.22, 4.19, 43.49], [3.0, 6.41, 42.57], [6.02, 2.15, 42.67], [2.84, 4.28, 42.45], [2.84, 0.0, 42.45], [0.21, 6.42, 42.71], [3.2, 2.14, 42.34], [4.91, 8.37, 41.55], [4.91, 4.46, 41.55], [1.86, 8.38, 40.77], [1.86, 4.44, 40.77], [0.11, 2.14, 40.12], [3.28, 6.41, 39.87], [6.01, 4.26, 39.83], [6.01, 0.03, 39.83], [2.74, 2.14, 39.68], [5.92, 6.41, 39.53], [4.33, 0.3, 38.62], [4.33, 3.98, 38.62], [1.29, 0.3, 38.21], [1.29, 3.98, 38.21], [2.91, 6.41, 37.35], [5.81, 2.14, 37.11], [3.01, 4.28, 37.03], [3.01, 0.01, 37.03], [0.21, 6.41, 36.95], [3.11, 2.14, 36.7], [4.72, 8.25, 35.84], [4.72, 4.57, 35.84], [1.69, 8.25, 35.44], [1.69, 4.57, 35.44], [0.08, 2.14, 34.58], [3.24, 6.41, 34.33], [6.04, 4.28, 34.25], [6.04, 0.01, 34.25], [2.77, 2.14, 34.18], [5.94, 6.41, 33.93], [4.33, 0.3, 33.07], [4.33, 3.98, 33.07], [1.29, 0.3, 32.66], [1.29, 3.98, 32.66], [2.91, 6.41, 31.8], [5.81, 2.14, 31.55], [3.01, 4.28, 31.48], [3.01, 0.01, 31.48], [0.21, 6.41, 31.4], [3.11, 2.14, 31.15], [4.72, 8.25, 30.29], [4.72, 4.57, 30.29], [1.69, 8.28, 29.88], [1.69, 4.56, 29.88], [0.07, 2.15, 29.0], [3.26, 6.43, 28.79], [6.04, 4.29, 28.7], [6.03, 0.01, 28.7], [2.76, 2.15, 28.61], [5.94, 6.41, 28.38], [4.27, 0.26, 27.58], [4.34, 4.04, 27.47], [1.23, 0.26, 27.07], [1.3, 4.0, 27.11], [2.9, 6.39, 26.27], [5.79, 2.16, 26.0], [2.98, 4.29, 25.93], [3.01, -0.0, 25.95], [0.19, 6.43, 25.83], [3.09, 2.15, 25.71], [4.72, 8.32, 24.83], [1.56, 4.59, 24.38]], "largest_force_eV_per_A": 0.065}, "notes_on_the_results": {"known_limit": "Ba₂BiSbO₆'s gap here, which adds spin–orbit shifts from r²SCAN in VASP to HSE06's edges at a set of k-points, is probably wider than HSE06's own. ", "warnings": ["Ba₂BiSbO₆'s bare levels, and so the dipole, are those of its partly filled plane, and may be far from a real surface's. So may the line-up, where the crystals hardly bond.", "The slab of SrHfO₃ carries a field, by which its levels are put 0.12 eV higher at the interface than in its middle. The values are less sure for that.", "In the slab of SrHfO₃, the elements' potentials have shifted from the bulk's by amounts that differ by 0.54 eV, and their mean places its edges.", "The joined cell has rearranged, moving an atom of O in SrHfO₃ by 2.9 Å, and another search could end elsewhere."]}, "run_times": ["structure search with the learned potential PET-MAD and D3 (130 atoms): 717 s on 16 vCPUs (AMD EPYC).", "r²SCAN+rVV10 potentials and edges of a bulk crystal in our DFT code, 2 runs (10 to 20 atoms): 5 to 13 s each on 16 vCPUs (AMD EPYC).", "HSE06 band edges of a bulk crystal in our DFT code (10 atoms): 11 s on 16 vCPUs (Intel Xeon).", "HSE06 band edges of a bulk crystal in our DFT code (20 atoms): 32 s on 60 vCPUs (AMD EPYC).", "r²SCAN+rVV10 relaxation of a slab in our DFT code, 7 runs (60 to 130 atoms): 87 to 721 s each on 16 vCPUs (Intel Xeon).", "r²SCAN+rVV10 single point of a slab in our DFT code, 7 runs (60 to 130 atoms): 67 to 428 s each on 16 vCPUs (Intel Xeon)."]}